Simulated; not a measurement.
{"reaction": "Al(CH3CH(CH3)O)(CH3)2 + GeH4 → AlH(CH3)2 + GeH3OCH(CH3)2", "what": "Exchange of ligands in the gas: CH3CH(CH3)O on Al changes places with H on the Ge of GeH4.", "abbreviations": {"CH3CH(CH3)O": "isopropoxide"}, "about": "One reaction of two uncharged molecules in the gas. The first is a precursor for atomic layer or chemical vapour deposition, a fragment of one or the product of its earlier exchanges, and the other a co-reactant, etchant, by-product or radical that it may meet. Such reactions run where doses overlap, and are only analogues of those on a surface. The reaction was listed by rule, so the same pair may react faster in another way, and its molecules may never have been made. Each is taken as a monomer, though some, such as BH3 and many of Al's, dimerise. Formulas show which atoms are joined, and no multiple bonds.", "method": {"program": "PySCF 2.15.1, in Gaussian basis sets with density fitting. Elements beyond Kr have scalar-relativistic core potentials, and lighter ones no relativity.", "search": "The learned potential OrbMol-v2 searched each molecule's shapes, conformers and spins. It sought the path from random guesses with the bonds half made, and by drawing the free molecules together, and followed each saddle down on both sides. Isomers of one complex are taken to interconvert freely.", "structures": "The lowest few forms of each molecule and the lowest path's saddles were relaxed in ωB97X-D3(BJ), in def2-TZVP with def2-SVP on C and H. So were that path's intermediates, and the reactants' complex and the deepest one where the potential binds them by over 34 kJ/mol, in one whole spin. That functional also gave the harmonic vibrations (by finite differences), the dipoles, the Mayer bond orders and the Hirshfeld charges, whose free atoms are spherical, spin-restricted Hartree–Fock ones.", "energies": "Single points on those structures in def2-TZVPD, with no counterpoise correction. ωB97M-V is the main method, and each molecule has the spin that is lowest in it. Open shells are unrestricted, and so is a singlet saddle, pair's complex or molecule with a partly filled d shell, where ωB97X-D3(BJ) finds that lower. Those states were tested for stability only in that functional, from which the others start. The d⁰ molecules of Cr, Ru and Os were tested too, unless a doubt says otherwise, but are taken as open shells only where all four functionals prefer that by 8 kJ/mol or more, since exact exchange favours it. Other singlet molecules are restricted and untested. r²SCAN has no exact exchange, and usually puts barriers too low. Spin–orbit coupling is left out, but for the levels of free O, OH and halogen atoms, which are from separate first-order PBE0 runs in our DFT code.", "CCSD(T)": "On restricted Hartree–Fock orbitals with a frozen core, in def2-TZVPP, plus MP2's change on going to def2-QZVPP. It isn't extrapolated to a complete basis. Transition metals' outer s and p shells, and the d shells of Ga to Br and In to I, are correlated in these valence bases with no counterpoise correction, which overbinds their saddles and complexes (by up to 26 kJ/mol, or 39%, in a few tests in MP2).", "thermal_terms": "Ideal gases at 1 bar, of rigid rotors with unscaled harmonic vibrations, each in one conformer. The entropy of modes under about 100 cm⁻¹ is damped by Grimme's formula. All the methods share these terms.", "rates": "Transition-state theory from the free reactants over each saddle, with Eckart's tunnelling. That is in series with their meeting, as hard spheres 5 Å across, and with the products' parting, by detailed balance with such a meeting (or for a single product, with its falling apart at kT/h). They're forward rates, in the limit of high pressure, with any complex in a steady state. An error of 10 kJ/mol changes one eightfold at 300 °C. The shared entropies' error can be tenfold too, and isn't in the spread."}, "known_errors": ["Against measurements on small molecules, ωB97M-V missed three of our five marks. Its reaction enthalpies are off by 7 kJ/mol on average (8%) in 27 cases with no transition metal, which passed, and by 20 (24%) in 14 with one, which missed. Its 16 rates of abstraction are off threefold on average, which passed. Its 12 other rates are off twentyfold, and their changes between like cases by 106%, which missed. The worst are its only two of transition metals: Ti(NMe2)4 with NH3 is ten million times too slow, for no known reason, and Fe(CO)4 with H2, which changes spin, 20,000 times too fast. Its 20 activation energies are off by 7 kJ/mol (42%), which missed. In that order CCSD(T), which lacks that Ti case, is off by 6%, 16%, elevenfold, eightfold and 21%. Four more cases have no calculated rate. Nearly all the rates are of silanes and germanes, and none is of Mo, W, Ru, Rh or Ir, nor of an exchange between centres, a silylation, an addition to an oxo or a transfer of O.", "In 47 random cases with a rate, most of them small, a separate search from other random starts gave one over ten times higher in 1 (2%), by 300,000 times, and over ten times lower in 2.", "DFT refines only the potential's lowest saddle for a stage, unless that fails. "], "molecules": {"Al(CH3CH(CH3)O)(CH3)2": {"spin": "singlet", "reacting_bonds": ["Al–O 1.70 Å, order 1.14"], "charges_e": ["Al +0.61"], "dipole_D": 0.99, "symmetry_number": 1}, "GeH4": {"spin": "singlet", "reacting_bonds": ["Ge–H 1.53 Å, order 0.96"], "charges_e": ["Ge +0.24"], "dipole_D": 0.0, "symmetry_number": 12}, "AlH(CH3)2": {"spin": "singlet", "reacting_bonds": ["Al–H 1.59 Å, order 0.94"], "charges_e": ["Al +0.55"], "dipole_D": 0.75, "symmetry_number": 2}, "GeH3OCH(CH3)2": {"spin": "singlet", "reacting_bonds": ["Ge–O 1.78 Å, order 0.99"], "charges_e": ["Ge +0.37"], "dipole_D": 1.2, "symmetry_number": 1}}, "reaction_enthalpy_at_298_K_kJ_mol": {"ωB97M-V": 122.0, "PW6B95-D3(BJ)": 121.7, "PBE0-D3(BJ)": 120.9, "r²SCAN-D4": 125.2, "CCSD(T)": 121.5, "range": "4.3 kJ/mol, 4% of their mean size", "signs": "agree"}, "of_which_zero_point_kJ_mol": -1.3, "reaction_entropy_at_298_K_J_mol_K": 20.0, "ωB97M-V_reaction_free_energy_at_1_bar_kJ_mol": {"100 °C": 114.2, "200 °C": 111.5, "300 °C": 108.8, "400 °C": 105.9}, "paths": [{"whole_spin": "singlet", "tries": 80, "path": "The lowest found. A lower one may exist.", "stages": [{"saddle_between": "the reactants' complex and the products' complex, by descents on the potential, whose saddle is like this one", "imaginary_mode_cm-1": "244i", "enthalpy_over_the_free_reactants_at_298_K_kJ_mol": {"ωB97M-V": 44.3, "PW6B95-D3(BJ)": 37.9, "PBE0-D3(BJ)": 35.6, "r²SCAN-D4": 37.8, "range": "8.7 kJ/mol, 22% of their mean size", "signs": "agree"}, "of_which_zero_point_kJ_mol": 7.6, "entropy_at_298_K_J_mol_K": -174.1, "parting": ["Al–O 1.81 Å, order 0.69", "Ge–H 1.76 Å, order 0.51"], "forming": ["Al–H 1.74 Å, order 0.41", "Ge–O 2.04 Å, order 0.42"], "other_bonds_between_the_two": ["Al–Ge 2.88 Å, order 0.18"], "charge_on_the_first_reactants_atoms_e": -0.02, "structure_Å": "Al 0.00 0.00 0.00; C -1.18 1.29 -0.86; H -1.46 2.11 -0.16; H -2.12 0.84 -1.21; H -0.70 1.77 -1.73; C 1.76 0.49 0.68; H 1.68 1.18 1.54; H 2.38 1.01 -0.07; H 2.34 -0.39 1.03; C -2.06 0.04 2.64; H -2.85 0.22 1.90; H -2.51 0.02 3.64; H -1.35 0.88 2.60; C -1.35 -1.27 2.34; H -2.08 -2.10 2.38; C -0.21 -1.56 3.32; H -0.59 -1.64 4.35; H 0.54 -0.76 3.28; H 0.29 -2.51 3.06; O -0.85 -1.24 1.01; Ge -0.42 -2.85 -0.16; H -1.55 -3.53 0.66; H 0.96 -3.29 0.36; H 0.13 -1.41 -1.02; H -0.66 -3.42 -1.59"}], "lowest_complexes_found": [{"what": "the products' complex", "enthalpy_over_the_free_reactants_at_298_K_kJ_mol": {"ωB97M-V": 18.8, "PW6B95-D3(BJ)": 17.4, "PBE0-D3(BJ)": 19.5, "r²SCAN-D4": 22.7, "range": "5.3 kJ/mol, 27% of their mean size", "signs": "agree"}, "entropy_at_298_K_J_mol_K": -176.7, "parting": ["Al–O 1.94 Å, order 0.46", "Ge–H 2.57 Å, order 0.11"], "forming": ["Al–H 1.63 Å, order 0.83", "Ge–O 1.84 Å, order 0.75"], "charge_on_the_first_reactants_atoms_e": -0.07}]}], "rates": {"°C": [100, 200, 300, 400], "log10_rate_constant_cm3_per_molecule_and_s": {"ωB97M-V": [-25.4, -21.7, -19.5, -18.4], "PW6B95-D3(BJ)": [-25.4, -21.7, -19.3, -18.0], "PBE0-D3(BJ)": [-25.3, -21.6, -19.2, -17.9], "r²SCAN-D4": [-25.9, -22.1, -19.6, -18.1], "range": [0.6, 0.5, 0.4, 0.5]}, "ωB97M-V_log10_chance_per_collision": [-16.0, -12.3, -10.1, -9.1], "ωB97M-V_limited_at_300_°C_by": "the products' parting, so this is only a ceiling, and the need to line up can make the real rate far lower", "ωB97M-V_tunnelling_factor_at_the_highest_saddle": [1.0, 1.0, 1.0, 1.0]}, "run_times": ["search over shapes, conformers and spins, with the learned potential OrbMol-v2, 4 runs (5 to 20 atoms): 10 to 70 s each on 4 vCPUs (AMD EPYC, Intel Xeon).", "ωB97X-D3(BJ) relaxations and vibrations, and single points in four functionals, in PySCF, 2 runs (15 to 20 atoms): 415 to 726 s each on 8 vCPUs (AMD EPYC).", "ωB97X-D3(BJ) relaxations and vibrations, and single points in four functionals, in PySCF, 2 runs (5 to 10 atoms): 24 to 106 s each on 4 vCPUs (AMD EPYC).", "search for a reaction's path, with the learned potential OrbMol-v2 (25 atoms): 1,569 s on 16 vCPUs (AMD EPYC).", "ωB97X-D3(BJ) saddle search and vibrations, and single points in four functionals, in PySCF (25 atoms): 2,480 s on 8 vCPUs (AMD EPYC).", "ωB97X-D3(BJ) relaxation of a complex, its vibrations, and single points in four functionals, in PySCF (25 atoms): 2,576 s on 8 vCPUs (AMD EPYC).", "CCSD(T) in a triple-zeta basis, and MP2 in that and a quadruple-zeta one, in PySCF, 2 runs (15 to 20 atoms): 636 to 2,099 s each on 16 vCPUs (AMD EPYC, Intel Xeon).", "CCSD(T) in a triple-zeta basis, and MP2 in that and a quadruple-zeta one, in PySCF, 2 runs (5 to 10 atoms): 44 to 158 s each on 4 vCPUs (AMD EPYC)."]}